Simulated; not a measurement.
{"formula": "RbTaWO6", "space_group": "Ima2", "property": "effective masses", "method": {"name": "r²SCAN without spin–orbit coupling or phonons, as the bare bands' conductivity masses, averaged over each edge's carriers at 300 K", "program": "The DFT code and BoltzTraP2 26.3.1", "known_error": "In our tests against HSE06 with spin–orbit coupling, r²SCAN's mean masses were 8% off for the electrons of 12 semiconductors and 13% off for the holes of nine, which were mostly too light."}, "notes": ["A carrier's mass is the harmonic mean over directions.", "The distance to the next band is the least at one k-point, among the states within 0.1 eV of the edge.", "Spin–orbit coupling on its heavy atoms can change the masses markedly.", "Coordinates of k are in the reciprocal axes of the conventional cell.", "The remaining notes are on the crystal's structure and ground state.", "In a wide-gap oxide of Ti, V, Nb, Ta, Mo or W, the gap in r²SCAN is typically 0 to 15% below the measured edge of absorption, by our tests."], "caution": "Some of these results are doubtful; see the notes after them.", "values": {"electron_mass_mₑ": 2.0, "electron_masses_by_direction_mₑ": {"along c": 1.4, "along a": 2.0, "along b": 3.6}, "electron_density_of_states_mass_mₑ": 2.0, "effective_density_of_conduction_states_at_300_K_per_cm3": 6.8e+19, "conduction_bottom_at": "Γ", "distance_to_the_next_conduction_band_eV": 0.08, "hole_mass_mₑ": 2.7, "hole_masses_by_direction_mₑ": {"along a": 1.4, "along b": 3.8, "along c": 7.0}, "hole_density_of_states_mass_mₑ": 6.6, "effective_density_of_valence_states_at_300_K_per_cm3": 4.3e+20, "valence_top_at": "zone-boundary point k = (0, 1, 0)", "distance_to_the_next_valence_band_eV": 0.0}, "structure": {"cell": {"a": 7.336, "b": 10.176, "c": 7.536}, "sites": [["Rb", "4b", 0.25, 0.1384, 0], ["Ta", "4a", 0, 0, 0.4301], ["W", "4b", 0.25, 0.7414, 0.21], ["O", "4b", 0.25, 0.0674, 0.4184], ["O", "4b", 0.25, 0.6793, 0.4293], ["O", "8c", 0.0691, 0.6285, 0.1109], ["O", "8c", 0.0692, 0.6294, 0.7408]], "relaxed_in": "r²SCAN", "starting_structure": "a guess, made by putting other elements into another crystal's structure, and relaxing or resizing it with learned potentials"}, "ground_state": {"method": "r²SCAN", "program": "dft", "energy_above_hull_meV_per_atom": 0, "magnetic_order": "none"}, "notes_on_the_results": {"notes": ["With spin–orbit coupling the conduction bottom is at a point near k = (0.12, 0.19, 0), so the electrons' masses may differ from these."]}, "run_times": {"this_property": ["r²SCAN single point with band energies, 6 runs (18 atoms, 45 k-points): from 17 s (bands at 258 k-points) to 2.1 min (bands at 320 k-points) on 16 vCPUs, summing to 5.6 min.", "BoltzTraP2, band interpolation and Boltzmann transport (18 atoms, 10 bands, 587 irreducible k-points): 20 s on 4 vCPUs (AMD EPYC).", "Together these used 90 vCPU-minutes."]}}